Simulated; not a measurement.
{"material": "C2/m CuAl(11-2) on I-42d CuInS₂(101)", "family": "metals on semiconductors and insulators", "design": {"substrate": "CuInS2", "film": "CuAl", "fit": 1}, "method": "One abrupt interface between two stoichiometric slabs in vacuum, at 0 K, with the film strained to the substrate. Indices are on the axes of each space group's standard setting. Each crystal was relaxed beforehand in r²SCAN+rVV10 in VASP. The learned potential PET-MAD ranked its faces and endings, and with D3 chose the arrangement, and but for magnetic metals and some other magnets set the film's thinning and inner displacements and each slab's far face, which DFT holds as they are. r²SCAN+rVV10 in our DFT code (PAW, 480 eV, dipole correction) relaxed up to 6 Å on each side of the interface, and the same atoms of each slab alone, for up to three pairs of endings. The values are those of the pair with the highest work of separation less the cost of its two cuts, which is the potential's less what the bare slabs gain in DFT. Band edges are those of the unstrained bulk crystals in HSE06, plus any spin–orbit shift from r²SCAN in VASP, lined up by the atoms' potentials in each slab's middle, and followed to the interface along any field there.", "check_against_measurements": {"summary": "The barriers were compared with published measurements on 249 pairs, whatever face was measured and with a pair's two barriers related by its measured gap, and were 0.45 eV off for electrons and 0.53 for holes (root mean square), with the largest misses on wide gaps. Their differences between two substrates under one metal beat predicting none, though for electrons only narrowly without the gaps of over 5 eV, but those between two metals on one substrate didn't: they were 0.44 eV off against 0.38, though 70% of those measured at 0.2 eV or more had the right sign. The works were compared with those of 62 pairs, mostly from liquid drops on ceramics or glass and then raised by 28% (the median by which the solid metals' calculated surface energies exceed their liquids' measured surface tensions), and were 0.76 J/m² too high on average, most of all on nitrides, SiC and diamond, and their differences were worse than predicting none (1.04 against 0.54 J/m²). The dipole is unchecked. Where two metals' barriers were calculated to differ by 0.65 eV or more, the measured difference was typically a third of that, so a ranking of metals is the calculation's, and may not hold in real contacts. The 25 electron barriers that were calculated at 0.6 eV or less, with 1.5 eV or more for holes, were 0.5 eV too low on average. About a fifth of the library was added after this comparison: most of its magnets, ordered alloys and semimetals, every crystal of over 24 atoms, and those with Pr, Nd or a noble gas. Eleven electron barriers with those metals, seven of them Cr's, were then 0.77 eV off, or 0.43 without Cr on BN, which was 2.2 eV too low. Three more were stopped unfinished.", "properties": {"electron barrier": {"bar": "missed, with an error in a change of substrate of 0.63 eV, against a bar of 0.40 and 1.31 for predicting no change", "least_change_taken_as_resolved": "0.65 eV"}, "hole barrier": {"bar": "missed, with an error in a change of substrate of 0.80 eV, against a bar of 0.40 and 1.71 for predicting no change", "least_change_taken_as_resolved": "0.8 eV"}}, "failed": {"a barrier's change between two metals on one substrate": "an error of 0.44 eV, against a bar of 0.40 and 0.38 for predicting no change", "work of separation": "an error in a change of 1.04 J/m², against a bar of 0.45 and 0.54 for predicting no change"}}, "known_limit": "Against measurements of liquid metals on crystals with a gap, this method's works of separation did worse than predicting no change. They are those of ideal, clean faces, and can be many times the measured ones, above all on diamond, SiC and nitrides. Our DFT code often warns that a k-mesh, which is shifted off Γ, lacks the crystal's symmetry. For 107 bulk crystals with that warning, the HSE06 gaps were within 0.1 eV of VASP's. Its effect on the slabs is untested.", "warnings": ["Nothing tests how far the two crystals would react in time, or whether this interface could be grown. Other faces, endings or oxygen contents can give very different values."], "caution": "Some of these results are doubtful; see the notes after them.", "substrate": {"formula": "CuInS2", "space_group": "I-42d", "lattice_lengths_A": [5.497, 5.497, 11.102], "face": "(101)", "cells_in_the_ending": 1, "outer_planes_before_relaxing": "S, In at 0.8 Å, S at 1.4 Å, In at 2.0 Å", "on_the_relaxed_bare_face": "each element's outermost atom lies at a depth of 0.0 Å for S, 1.3 Å for In and 3.1 Å for Cu", "hse06_gap_eV": 1.19, "r2scan_rvv10_gap_without_spin_orbit_coupling_eV": 0.36, "spin_orbit_coupling_included": true, "bare_ionisation_energy_eV": 5.98, "bare_electron_affinity_eV": 4.79}, "film": {"formula": "CuAl", "space_group": "C2/m", "lattice_lengths_A": [11.932, 4.062, 6.834], "face": "(11-2)", "cells_in_the_ending": 1, "outer_planes_before_relaxing": "Cu, CuAl at 0.6 Å, CuAl₂ at 1.1 Å, CuAl at 1.5 Å", "on_the_relaxed_bare_face": "each element's outermost atom lies at a depth of 0.0 Å for Cu and 0.6 Å for Al", "note": "The lattice lengths are the unstrained crystal's, and the bare levels the strained film's.", "bare_work_function_eV": 4.35}, "fit": "2 cells of CuAl(11-2) on 3 of CuInS₂(101), with [111] along [1-3-1], in 102.2 Å² and 220 atoms; the film is strained by −1.7% and −3.4% in the plane and +1.9% along its normal", "values": {"electron_barrier_eV": 0.06, "hole_barrier_eV": 1.13, "work_of_separation_J_per_m2": 1.4, "shortest_distance_across_A": 2.25, "interface_dipole_eV": -0.5}, "standard_errors": {"electron_barrier_eV": 0.2, "hole_barrier_eV": 0.2, "interface_dipole_eV": 0.2}, "definitions": {"electron_barrier_eV": "The substrate's conduction edge less the Fermi level.", "hole_barrier_eV": "The Fermi level less the substrate's valence edge.", "work_of_separation_J_per_m2": "The energy to part the interface into two relaxed slabs, with the film still strained.", "shortest_distance_across_A": "The shortest distance between an atom of the substrate and one of the film.", "interface_dipole_eV": "How far joining raises the film's levels against the substrate's, from where a common vacuum level puts them.", "standard_errors": "Rough allowances for tied endings, a field in a slab, charge in r²SCAN's bands or a semimetal's gap on the k-mesh. They aren't statistical, and leave out the method's own error."}, "search": ["the learned potential PET-MAD, with D3's dispersion, relaxed 120 placings of 6 pairs of endings, and has a work of separation of 1.48 J/m² for this one", "CuInS₂ ends, before relaxing and in one cell of its face, in S, In at 0.8 Å, S at 1.4 Å, In at 2.0 Å", "CuAl ends, before relaxing and in one cell of its face, in Cu, CuAl at 0.6 Å, CuAl₂ at 1.1 Å, CuAl at 1.5 Å"], "other_endings": ["in the same DFT with CuAl ending in Cu, Cu at 0.6 Å, CuAl at 1.1 Å, CuAl₂ at 1.7 Å, which ranks 0.08 J/m² behind: electron barrier 0.40 eV, hole barrier 0.78 eV, dipole −0.96 eV and work of separation 1.47 J/m², with a bare work function of 4.24 eV for CuAl and Cu–S nearest across (its joined cell's furthest atom, of Cu, moved 0.97 Å)", "in the same DFT with CuInS₂ ending in Cu, S at 0.6 Å, Cu at 1.2 Å, S at 1.7 Å and CuAl ending in CuAl, CuAl₂ at 0.6 Å, CuAl at 0.9 Å, CuAl at 1.4 Å, which ranks 0.12 J/m² behind: electron barrier −0.10 eV, hole barrier 1.29 eV, dipole −0.20 eV and work of separation 1.27 J/m², with a bare ionisation energy of 5.90 eV for CuInS₂, a bare work function of 4.41 eV for CuAl and Al–S nearest across (its joined cell's furthest atom, of Cu, moved 1.35 Å; less sure, for charge in r²SCAN's own bands, a negative barrier, a rearranged joined cell and the start of a reaction or of mixing)"], "bonding": "shortest distance across 2.25 Å (Cu–S, the film's atom first); contacts within 1.17 times their covalent radii and 0.7 Å of both atoms' shortest: Cu–S 4.9 per nm² at 2.25–2.52 Å, Al–S 4.9 per nm² at 2.32–2.50 Å, Cu–In 2.9 per nm² at 2.50–2.95 Å, Al–In 2.0 per nm² at 2.76–2.99 Å", "structure": {"cell_A": [[8.246, 6.194, 0.0], [-8.246, 6.194, 0.0], [0.0, 0.0, 50.4]], "symbols": "Cu S Cu S In S In S Cu S Cu S In S In S Cu S Cu S In S In S Cu S Cu S In S In S Cu S Cu S In S In S Cu S Cu S In S In S Cu S Cu S In S In S Cu S Cu S In S In S Cu S Cu S In S In S Cu S Cu S In S In S Cu S Cu S In S In S Cu S Cu S In S In S Cu S Cu S In S In S Cu S Cu S In S In S Cu S Cu S In S In S Cu Al Al Cu Al Cu Al Al Cu Cu Cu Al Al Cu Al Cu Al Al Cu Cu Cu Al Al Cu Al Cu Al Al Cu Cu Cu Al Al Cu Al Cu Al Al Cu Cu Cu Al Al Cu Al Cu Al Al Cu Cu Cu Al Al Cu Al Cu Al Al Cu Cu Cu Al Al Cu Al Cu Al Al Cu Cu Cu Al Al Cu Al Cu Al Al Cu Cu Cu Al Al Cu Al Cu Al Al Cu Cu Cu Al Al Cu Al Cu Al Al Cu Cu", "substrate_atoms": 120, "positions_from_the_learned_potential_A": [[2.74, 6.86, 7.43], [-1.28, 8.25, 6.79], [3.06, 9.61, 8.08], [-4.26, 5.57, 8.26], [-0.1, 7.64, 8.84], [1.48, 9.43, 9.62], [0.0, 11.35, 10.21], [-1.35, 7.05, 10.95], [2.76, 8.82, 11.43], [-4.28, 4.49, 12.04], [-0.0, 6.34, 12.66], [1.37, 8.12, 13.13], [-0.0, 10.05, 13.89], [-6.71, 5.71, 14.5], [2.75, 7.56, 15.12], [-4.12, 3.29, 15.88], [-5.5, 5.07, 16.35], [1.21, 6.92, 16.97], [-0.0, 8.78, 17.58], [1.37, 10.56, 18.06], [2.75, 6.29, 18.81], [-1.21, 8.14, 19.43], [2.75, 10.0, 20.05], [-4.12, 5.73, 20.8], [-0.0, 7.51, 21.28], [1.21, 9.36, 21.89], [-0.0, 11.22, 22.51], [-1.37, 6.81, 22.98], [2.75, 8.73, 23.74], [-3.96, 4.39, 24.36], [0.0, 6.24, 24.97], [1.41, 8.13, 25.74], [0.06, 9.93, 26.15], [-7.03, 5.61, 26.8], [2.72, 7.47, 27.54], [-1.29, 9.19, 27.86], [-5.38, 4.95, 28.54], [1.31, 6.96, 29.29], [-0.53, 8.62, 30.22], [1.28, 10.71, 30.41], [-2.75, 6.86, 7.43], [1.46, 2.06, 6.79], [-2.44, 9.61, 8.08], [6.74, 5.57, 8.26], [-5.6, 7.64, 8.84], [4.22, 3.24, 9.62], [2.75, 5.15, 10.21], [-6.85, 7.05, 10.95], [-2.74, 8.82, 11.43], [-1.53, 10.68, 12.04], [-5.5, 6.34, 12.66], [-4.12, 8.12, 13.13], [2.75, 3.85, 13.89], [4.28, 5.71, 14.5], [-2.75, 7.56, 15.12], [-1.37, 9.48, 15.88], [5.5, 5.07, 16.35], [-4.28, 6.92, 16.97], [2.75, 2.58, 17.58], [4.12, 4.37, 18.06], [-2.75, 6.29, 18.81], [1.53, 1.95, 19.43], [-2.75, 10.0, 20.05], [6.87, 5.73, 20.8], [-5.5, 7.51, 21.28], [3.96, 3.17, 21.89], [2.75, 5.02, 22.51], [-6.87, 6.81, 22.98], [-2.75, 8.73, 23.74], [-1.21, 10.58, 24.36], [-5.5, 6.24, 24.97], [-4.1, 8.14, 25.74], [2.81, 3.77, 26.16], [3.96, 5.64, 26.82], [-2.7, 7.45, 27.44], [1.45, 3.06, 27.84], [5.64, 4.95, 28.5], [-3.95, 6.82, 29.3], [2.35, 2.14, 30.03], [4.21, 4.18, 30.37], [-0.01, 0.66, 7.43], [4.21, 8.25, 6.79], [0.31, 3.42, 8.08], [1.24, 5.57, 8.26], [5.39, 7.64, 8.84], [-1.27, 3.24, 9.62], [-2.75, 5.15, 10.21], [4.14, 7.05, 10.95], [0.01, 2.63, 11.43], [1.21, 4.49, 12.04], [5.5, 6.34, 12.66], [-1.37, 1.93, 13.13], [-2.75, 3.85, 13.89], [-1.21, 5.71, 14.5], [-0.0, 1.36, 15.12], [1.37, 3.29, 15.88], [0.0, 5.07, 16.35], [6.71, 6.92, 16.97], [-2.75, 2.58, 17.58], [-1.37, 4.37, 18.06], [-0.0, 0.1, 18.81], [4.28, 8.14, 19.43], [-0.0, 3.8, 20.05], [1.37, 5.73, 20.8], [5.5, 7.51, 21.28], [-1.53, 3.17, 21.89], [-2.75, 5.02, 22.51], [4.12, 6.81, 22.98], [-0.0, 2.54, 23.74], [1.53, 4.39, 24.36], [5.5, 6.24, 24.97], [-1.36, 1.94, 25.74], [-2.76, 3.7, 26.19], [-1.56, 5.57, 26.8], [0.04, 1.29, 27.47], [4.2, 9.17, 27.96], [0.04, 4.94, 28.58], [7.0, 6.89, 29.3], [4.84, 8.21, 30.27], [-1.2, 4.02, 30.59], [-5.07, 7.88, 43.61], [5.46, 7.27, 43.27], [0.84, 1.57, 43.24], [-1.25, 3.04, 43.1], [-3.73, 3.58, 43.25], [2.08, 3.74, 42.84], [0.1, 5.11, 42.74], [3.26, 5.85, 42.38], [-2.33, 5.12, 42.21], [-0.93, 0.9, 41.72], [0.34, 2.92, 41.12], [2.86, 2.16, 41.1], [-2.11, 2.91, 40.77], [4.13, 4.3, 40.6], [1.71, 4.68, 40.45], [-0.71, 5.08, 40.23], [5.48, 6.45, 40.17], [0.64, 1.0, 39.73], [-5.17, 6.41, 39.66], [4.44, 8.41, 39.13], [-2.47, 4.21, 38.61], [-0.03, 3.44, 38.57], [3.35, 4.2, 38.18], [1.3, 5.56, 38.03], [-1.11, 5.96, 37.88], [4.72, 6.36, 37.71], [-5.58, 7.72, 37.57], [-2.19, 2.29, 37.17], [0.26, 1.52, 37.14], [1.6, 3.51, 36.59], [2.97, 5.52, 36.08], [-2.86, 4.71, 36.0], [0.55, 5.48, 35.61], [6.74, 6.85, 35.49], [4.32, 7.32, 35.35], [1.89, 1.47, 35.13], [-0.17, 2.83, 34.98], [3.23, 3.6, 34.65], [-2.6, 2.83, 34.5], [-1.26, 4.84, 34.08], [0.07, 0.57, 33.5], [2.84, 6.09, 33.55], [5.84, 6.68, 33.09], [-4.38, 8.14, 33.07], [1.48, 2.21, 32.63], [-1.03, 2.6, 32.6], [-2.95, 4.31, 32.37], [0.37, 4.68, 32.23], [2.75, 4.13, 32.16], [-4.12, 6.25, 31.51], [3.17, 7.88, 43.61], [-2.79, 7.27, 43.27], [0.84, 7.77, 43.24], [-1.25, 9.23, 43.1], [4.52, 3.58, 43.25], [2.08, 9.93, 42.84], [0.1, 11.3, 42.74], [-4.98, 5.85, 42.38], [5.91, 5.12, 42.21], [-0.93, 7.09, 41.72], [0.34, 9.11, 41.12], [2.86, 8.36, 41.1], [-2.11, 9.1, 40.77], [-4.11, 4.3, 40.6], [1.71, 10.87, 40.45], [-0.71, 11.27, 40.23], [-2.77, 6.45, 40.17], [0.64, 7.19, 39.73], [3.07, 6.41, 39.66], [-3.81, 8.41, 39.13], [-2.47, 10.4, 38.61], [-0.03, 9.63, 38.57], [-4.89, 4.2, 38.18], [-6.94, 5.56, 38.03], [7.13, 5.96, 37.88], [-3.53, 6.36, 37.71], [2.67, 7.72, 37.57], [-2.19, 8.48, 37.17], [0.26, 7.71, 37.14], [1.59, 9.71, 36.6], [-5.3, 5.49, 36.05], [5.43, 4.74, 36.0], [0.53, 11.66, 35.57], [-1.51, 6.85, 35.53], [-3.93, 7.23, 35.34], [1.88, 7.63, 35.21], [-0.12, 9.01, 34.98], [3.17, 9.74, 34.56], [-2.55, 8.98, 34.59], [-1.23, 10.97, 33.95], [0.17, 6.75, 33.51], [-5.68, 5.98, 33.48], [-2.29, 6.85, 33.04], [4.02, 8.21, 32.66], [1.54, 8.5, 32.78], [-0.92, 8.84, 32.66], [5.27, 4.03, 32.41], [0.22, 0.31, 31.09], [-5.34, 4.12, 31.98], [1.96, 6.45, 31.36]], "relaxed_positions_A": [[2.74, 6.86, 7.43], [-1.28, 8.25, 6.79], [3.06, 9.61, 8.08], [-4.26, 5.57, 8.26], [-0.1, 7.64, 8.84], [1.48, 9.43, 9.62], [0.0, 11.35, 10.21], [-1.35, 7.05, 10.95], [2.76, 8.82, 11.43], [-4.28, 4.49, 12.04], [0.0, 6.34, 12.66], [1.37, 8.12, 13.13], [0.0, 10.05, 13.89], [-6.71, 5.71, 14.5], [2.75, 7.56, 15.12], [-4.12, 3.29, 15.88], [-5.5, 5.07, 16.35], [1.21, 6.92, 16.97], [0.0, 8.78, 17.58], [1.37, 10.56, 18.06], [2.75, 6.29, 18.81], [-1.21, 8.14, 19.43], [2.75, 10.0, 20.05], [-4.12, 5.73, 20.8], [0.0, 7.51, 21.28], [1.21, 9.36, 21.89], [0.0, 11.22, 22.51], [-1.37, 6.81, 22.98], [2.75, 8.73, 23.74], [-3.96, 4.39, 24.36], [0.0, 6.24, 24.97], [1.39, 8.15, 25.74], [0.04, 9.94, 26.17], [-7.04, 5.62, 26.79], [2.7, 7.5, 27.53], [-1.31, 9.2, 27.86], [-5.38, 4.96, 28.51], [1.31, 6.97, 29.3], [-0.51, 8.68, 30.23], [1.31, 10.72, 30.41], [-2.75, 6.86, 7.43], [1.46, 2.06, 6.79], [-2.44, 9.61, 8.08], [6.74, 5.57, 8.26], [-5.6, 7.64, 8.84], [4.22, 3.24, 9.62], [2.75, 5.15, 10.21], [-6.85, 7.05, 10.95], [-2.74, 8.82, 11.43], [-1.53, 10.68, 12.04], [-5.5, 6.34, 12.66], [-4.12, 8.12, 13.13], [2.75, 3.85, 13.89], [4.28, 5.71, 14.5], [-2.75, 7.56, 15.12], [-1.37, 9.48, 15.88], [5.5, 5.07, 16.35], [-4.28, 6.92, 16.97], [2.75, 2.58, 17.58], [4.12, 4.37, 18.06], [-2.75, 6.29, 18.81], [1.53, 1.95, 19.43], [-2.75, 10.0, 20.05], [6.87, 5.73, 20.8], [-5.5, 7.51, 21.28], [3.96, 3.17, 21.89], [2.75, 5.02, 22.51], [-6.87, 6.81, 22.98], [-2.75, 8.73, 23.74], [-1.21, 10.58, 24.36], [-5.5, 6.24, 24.97], [-4.11, 8.16, 25.73], [2.81, 3.78, 26.17], [3.95, 5.66, 26.82], [-2.73, 7.48, 27.45], [1.44, 3.08, 27.85], [5.64, 4.97, 28.48], [-3.97, 6.82, 29.31], [2.35, 2.15, 30.04], [4.19, 4.22, 30.36], [-0.01, 0.66, 7.43], [4.21, 8.25, 6.79], [0.31, 3.42, 8.08], [1.24, 5.57, 8.26], [5.39, 7.64, 8.84], [-1.27, 3.24, 9.62], [-2.75, 5.15, 10.21], [4.14, 7.05, 10.95], [0.01, 2.63, 11.43], [1.21, 4.49, 12.04], [5.5, 6.34, 12.66], [-1.37, 1.93, 13.13], [-2.75, 3.85, 13.89], [-1.21, 5.71, 14.5], [0.0, 1.36, 15.12], [1.37, 3.29, 15.88], [0.0, 5.07, 16.35], [6.71, 6.92, 16.97], [-2.75, 2.58, 17.58], [-1.37, 4.37, 18.06], [0.0, 0.1, 18.81], [4.28, 8.14, 19.43], [0.0, 3.8, 20.05], [1.37, 5.73, 20.8], [5.5, 7.51, 21.28], [-1.53, 3.17, 21.89], [-2.75, 5.02, 22.51], [4.12, 6.81, 22.98], [0.0, 2.54, 23.74], [1.53, 4.39, 24.36], [5.5, 6.24, 24.97], [-1.36, 1.96, 25.73], [-2.76, 3.72, 26.21], [-1.57, 5.6, 26.8], [0.04, 1.32, 27.44], [4.2, 9.17, 27.97], [0.03, 4.96, 28.58], [7.04, 6.89, 29.29], [4.86, 8.2, 30.28], [-1.18, 4.05, 30.61], [-5.1, 7.87, 43.69], [5.43, 7.27, 43.36], [0.81, 1.57, 43.32], [-1.28, 3.03, 43.18], [-3.76, 3.57, 43.33], [2.05, 3.74, 42.92], [0.07, 5.1, 42.82], [3.23, 5.85, 42.47], [-2.36, 5.12, 42.3], [-0.96, 0.89, 41.8], [0.31, 2.91, 41.21], [2.83, 2.16, 41.18], [-2.14, 2.9, 40.86], [4.1, 4.29, 40.68], [1.68, 4.67, 40.53], [-0.74, 5.07, 40.31], [5.45, 6.45, 40.25], [0.61, 0.99, 39.82], [-5.2, 6.41, 39.75], [4.41, 8.41, 39.21], [-2.5, 4.2, 38.69], [-0.06, 3.44, 38.66], [3.32, 4.2, 38.26], [1.27, 5.56, 38.12], [-1.14, 5.96, 37.96], [4.69, 6.35, 37.79], [-5.61, 7.72, 37.66], [-2.22, 2.28, 37.25], [0.23, 1.51, 37.23], [1.58, 3.51, 36.65], [2.97, 5.5, 36.14], [-2.87, 4.71, 36.05], [0.53, 5.47, 35.68], [6.73, 6.84, 35.52], [4.3, 7.32, 35.4], [1.87, 1.49, 35.2], [-0.2, 2.8, 35.06], [3.25, 3.62, 34.68], [-2.63, 2.83, 34.52], [-1.26, 4.81, 34.11], [0.07, 0.54, 33.51], [2.8, 6.08, 33.61], [5.83, 6.66, 33.11], [-4.37, 8.13, 33.09], [1.49, 2.2, 32.66], [-1.01, 2.59, 32.66], [-2.96, 4.27, 32.36], [0.38, 4.71, 32.25], [2.77, 4.12, 32.19], [-4.11, 6.24, 31.54], [3.14, 7.87, 43.69], [-2.82, 7.27, 43.36], [0.81, 7.76, 43.32], [-1.28, 9.23, 43.18], [4.49, 3.57, 43.33], [2.05, 9.93, 42.92], [0.07, 11.3, 42.82], [-5.01, 5.85, 42.47], [5.88, 5.12, 42.3], [-0.96, 7.09, 41.8], [0.31, 9.11, 41.21], [2.83, 8.35, 41.18], [-2.14, 9.1, 40.86], [-4.14, 4.29, 40.68], [1.68, 10.87, 40.53], [-0.74, 11.27, 40.31], [-2.8, 6.45, 40.25], [0.61, 7.19, 39.82], [3.04, 6.41, 39.75], [-3.84, 8.41, 39.21], [-2.5, 10.4, 38.69], [-0.06, 9.63, 38.66], [-4.92, 4.2, 38.26], [-6.97, 5.56, 38.12], [7.1, 5.96, 37.96], [-3.56, 6.35, 37.79], [2.64, 7.72, 37.66], [-2.22, 8.48, 37.25], [0.23, 7.71, 37.23], [1.57, 9.7, 36.67], [-5.32, 5.48, 36.11], [5.41, 4.74, 36.06], [0.53, 11.68, 35.61], [-1.53, 6.83, 35.59], [-3.96, 7.24, 35.39], [1.86, 7.64, 35.29], [-0.13, 8.99, 35.02], [3.16, 9.75, 34.56], [-2.55, 8.98, 34.65], [-1.24, 10.95, 34.01], [0.16, 6.74, 33.59], [-5.69, 6.0, 33.52], [-2.3, 6.83, 33.1], [3.99, 8.15, 32.66], [1.52, 8.5, 32.82], [-0.94, 8.83, 32.68], [5.29, 3.99, 32.4], [0.25, 0.3, 31.09], [-5.37, 4.12, 32.04], [2.02, 6.49, 31.39]], "largest_force_eV_per_A": 0.023}, "notes_on_the_results": {"warnings": ["The Fermi level has reached r²SCAN's own conduction band, whose carriers hold it back, so the barriers are less sure. The edges are read just behind the relaxed atoms.", "The joined cell has rearranged, moving an atom of Cu in CuAl by 2.3 Å, and another search could end elsewhere.", "The crystals have begun to react or mix, and the values include that. These atoms have lost at least half of their shortest bonds to their own crystal, and are bonded to the other: 1 Al of CuAl (from Cu to S)."]}, "run_times": ["structure search with the learned potential PET-MAD and D3 (220 atoms): 1,134 s on 16 vCPUs (AMD EPYC).", "r²SCAN+rVV10 potentials and edges of a bulk crystal in our DFT code (8 atoms): 5 s on 16 vCPUs (AMD EPYC).", "HSE06 band edges of a bulk crystal in our DFT code (8 atoms): 9 s on 16 vCPUs (AMD EPYC).", "r²SCAN+rVV10 relaxation of a slab in our DFT code, 8 runs (100 to 220 atoms): 94 to 1,088 s each on 16 vCPUs (AMD EPYC, Intel Xeon).", "r²SCAN+rVV10 single point of a slab in our DFT code, 3 runs (220 atoms): 588 to 914 s each on 60 vCPUs (Intel Xeon).", "r²SCAN+rVV10 single point of a slab in our DFT code, 5 runs (100 to 120 atoms): 144 to 404 s each on 16 vCPUs (Intel Xeon)."]}